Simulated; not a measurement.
{"formula": "ZnAlCr4S8", "space_group": "F-43m", "property": "phonon spectrum", "method": {"name": "harmonic phonons by finite displacements in r²SCAN", "program": "The DFT code for the forces and phonopy 4.13 for the interpolation, with our own scripts for the force constants and sums", "known_error": "In our tests on crystals that r²SCAN makes magnetic metals, the highest optical frequency at Γ, without any longitudinal shift, was typically 4% from the measured one and at worst 19% (12 crystals), but it gave a stable ferromagnet (hcp Co) a large imaginary mode in two programs."}, "notes": ["The force constants are from frozen waves at 3 distinct wavevectors, on a superlattice that is at least 14 Å across.", "The electrons are smeared by 0.15 eV, which weakens any anomaly that comes from the Fermi surface.", "The sums over the modes are given whether or not the crystal survives to each temperature, and leave out anharmonicity, thermal expansion, the electrons' part and the spins' part.", "The k-points can move a metal's low modes far: in our tests a denser mesh raised one by half in one metal, and made a large imaginary one real in another.", "An instability that the Fermi surface causes between the calculated wavevectors could be missed, as could a weak one to a uniform strain.", "The Debye temperature is that of a Debye spectrum with the same mean frequency, and can lie far from the usual one, which rests on the sound waves.", "The dispersion's lines are in the reciprocal axes of the conventional cell, and run from Γ up to the wave that doubles the primitive cell. A point with * is interpolated, which is least sure for the lowest branches, and can make a real mode imaginary.", "The remaining notes are on the crystal's structure and ground state.", "Without a U, r²SCAN can turn an insulating sulfide or selenide with moments into a metal, as r²SCAN did GaV₄S₈ in our tests, though most such metals had no gap in HSE06 either.", "r²SCAN can give a metal moments that are too large, or that the real one lacks, and can choose the wrong order."], "values": {"has_imaginary_modes": false, "highest_frequency_cm-1": 409, "optical_frequencies_at_gamma_cm-1": [119, 119, 119, 140, 140, 140, 162, 162, 162, 189, 189, 221, 221, 221, 234, 234, 251, 251, 251, 274, 299, 299, 299, 299, 299, 299, 308, 308, 321, 321, 321, 359, 359, 359, 372, 379, 396, 396, 396], "frequencies_at_zone_boundary_cm-1": {"L": [76, 76, 99, 99, 129, 130, 137, 137, 165, 171, 171, 178, 200, 202, 202, 234, 234, 236, 247, 247, 257, 257, 264, 271, 271, 288, 291, 291, 302, 309, 309, 318, 321, 321, 345, 349, 349, 370, 385, 396, 396, 404], "X": [96, 96, 112, 112, 129, 146, 146, 151, 166, 175, 175, 175, 177, 204, 211, 217, 220, 220, 236, 239, 271, 271, 276, 276, 279, 288, 300, 302, 302, 302, 314, 324, 324, 333, 352, 352, 359, 361, 363, 397, 397, 409]}, "dispersion_cm-1": {"(ζ, 0, 0)": {"ζ = 0": [0, 0, 0, 119, 119, 119, 140, 140, 140, 162, 162, 162, 189, 189, 221, 221, 221, 234, 234, 251, 251, 251, 274, 299, 299, 299, 299, 299, 299, 308, 308, 321, 321, 321, 359, 359, 359, 372, 379, 396, 396, 396], "ζ = 1/2*": [61, 61, 96, 119, 119, 124, 138, 138, 152, 159, 170, 170, 183, 203, 229, 231, 233, 233, 236, 240, 249, 249, 273, 283, 283, 297, 299, 304, 304, 305, 305, 323, 323, 323, 352, 356, 356, 367, 378, 396, 396, 403], "ζ = 1": [96, 96, 112, 112, 129, 146, 146, 151, 166, 175, 175, 175, 177, 204, 211, 217, 220, 220, 236, 239, 271, 271, 276, 276, 279, 288, 300, 302, 302, 302, 314, 324, 324, 333, 352, 352, 359, 361, 363, 397, 397, 409]}, "(ζ, ζ, 0)": {"ζ = 0": [0, 0, 0, 119, 119, 119, 140, 140, 140, 162, 162, 162, 189, 189, 221, 221, 221, 234, 234, 251, 251, 251, 274, 299, 299, 299, 299, 299, 299, 308, 308, 321, 321, 321, 359, 359, 359, 372, 379, 396, 396, 396], "ζ = 1/2*": [72, 86, 109, 119, 121, 129, 135, 144, 150, 158, 160, 187, 202, 204, 211, 228, 234, 237, 238, 247, 248, 260, 270, 271, 278, 290, 296, 297, 303, 307, 310, 320, 321, 326, 346, 348, 357, 368, 380, 396, 397, 405], "ζ = 1": [96, 96, 112, 112, 129, 146, 146, 151, 166, 175, 175, 175, 177, 204, 211, 217, 220, 220, 236, 239, 271, 271, 276, 276, 279, 288, 300, 302, 302, 302, 314, 324, 324, 333, 352, 352, 359, 361, 363, 397, 397, 409]}, "(ζ, ζ, ζ)": {"ζ = 0": [0, 0, 0, 119, 119, 119, 140, 140, 140, 162, 162, 162, 189, 189, 221, 221, 221, 234, 234, 251, 251, 251, 274, 299, 299, 299, 299, 299, 299, 308, 308, 321, 321, 321, 359, 359, 359, 372, 379, 396, 396, 396], "ζ = 1/4*": [46, 46, 92, 115, 115, 127, 135, 138, 138, 164, 164, 175, 197, 197, 228, 232, 232, 232, 235, 235, 254, 254, 270, 283, 283, 294, 297, 299, 299, 310, 310, 321, 321, 322, 353, 354, 354, 371, 382, 396, 396, 401], "ζ = 1/2": [76, 76, 99, 99, 129, 130, 137, 137, 165, 171, 171, 178, 200, 202, 202, 234, 234, 236, 247, 247, 257, 257, 264, 271, 271, 288, 291, 291, 302, 309, 309, 318, 321, 321, 345, 349, 349, 370, 385, 396, 396, 404]}}, "density_of_states": {"bin_width_cm-1": 25, "percent_of_modes": [0, 0, 1, 3, 7, 9, 6, 6, 5, 11, 8, 10, 13, 5, 7, 7, 2]}, "mean_frequency_cm-1": 249, "mean_frequency_by_element_cm-1": {"Zn": 147, "Al": 302, "Cr": 227, "S": 267}, "debye_temperature_of_the_mean_frequency_K": 478, "widest_gap_cm-1": 11, "branch_groups": [{"branches": 34, "range_cm-1": [0, 333], "kinetic_energy_percent": {"S": 55, "Cr": 33}}, {"branches": 5, "range_cm-1": [344, 385], "kinetic_energy_percent": {"S": 78, "Cr": 18}}, {"branches": 3, "range_cm-1": [396, 409], "kinetic_energy_percent": {"S": 51, "Al": 49}}], "zero_point_energy_meV_per_atom": 46.4, "vibrational_free_energy_meV_per_atom": {"50 K": 46, "100 K": 45, "200 K": 33, "298 K": 13, "600 K": -90, "1000 K": -286}, "vibrational_entropy_J_per_K_mol_atoms": {"50 K": 1.2, "100 K": 5.6, "200 K": 15.9, "298 K": 24.1, "600 K": 40.3, "1000 K": 52.8}, "isochoric_heat_capacity_J_per_K_mol_atoms": {"50 K": 3.1, "100 K": 10.4, "200 K": 18.9, "298 K": 21.9, "600 K": 24.1, "1000 K": 24.6}, "isochoric_specific_heat_at_298_K_J_per_g_K": 0.55, "mean_on_site_force_constant_N_per_m": {"Zn": 100, "Al": 163, "Cr": 180, "S": 147}, "rms_displacement_along_one_axis_at_298_K_Å": {"Zn": 0.091, "Al": 0.08, "Cr": 0.076, "S": 0.08}, "rms_displacement_along_one_axis_at_0_K_Å": {"Zn": 0.045, "Al": 0.05, "Cr": 0.042, "S": 0.048}}, "structure": {"cell": {"a": 10.011}, "sites": [["Zn", "4a", 0, 0, 0], ["Al", "4c", 0.25, 0.25, 0.25], ["Cr", "16e", 0.6266, 0.6266, 0.6266], ["S", "16e", 0.3819, 0.3819, 0.3819], ["S", "16e", 0.8659, 0.8659, 0.8659]], "relaxed_in": "r²SCAN", "starting_structure": "a guess, made by putting other elements into another crystal's structure, and relaxing or resizing it with learned potentials"}, "ground_state": {"method": "r²SCAN", "program": "dft", "energy_above_hull_meV_per_atom": 20, "magnetic_order": "ferromagnetic"}, "notes_on_the_results": {"notes": ["The zone's boundary is listed only where a wave doubles the cell. The softest mode there has 42% of its kinetic energy on S, 39% on Cr and 18% on Zn, and moves the atoms mostly across the wavevector.", "The forces are those of its calculated ferromagnetic order at 0 K.", "The remaining notes are on the crystal's structure and ground state.", "The ground state's Fermi level lies about 0.8 eV above a gap of about 0.9 eV, with 1 electron between them for every 14 atoms."]}, "run_times": {"this_property": ["r²SCAN single point (14 atoms, 6×6×6 k-mesh, spin-polarised): 31 s on 4 vCPUs (AMD EPYC).", "r²SCAN single point, 24 runs (spin-polarised): from 32 s (14 atoms, 6×6×6 k-mesh) to 80 s (28 atoms, 108 k-points) on 16 vCPUs (AMD EPYC), summing to 26 min.", "phonopy, phonon spectrum and thermal properties from given force constants (14 atoms): 2 s on 4 vCPUs (AMD EPYC).", "phonopy, phonon density of states from given force constants (14 atoms): 2 s on 4 vCPUs (AMD EPYC).", "phonopy, phonon dispersion from given force constants (14 atoms): 1 s on 4 vCPUs (AMD EPYC).", "Together these used 6.8 vCPU-hours."]}}